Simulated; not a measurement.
{"property": "local vibrational modes of a defect", "host": "zinc-blende GaAs", "formula": "GaAs", "defect": "N on a site of As", "symbol": "N_As", "charge": "0", "space_group_of_the_host": "F-43m", "series": ["Local modes of an atom on a site of As in zinc-blende GaAs", "Local modes of N_As in zinc-blende GaAs, by charge", "Local modes of N_As(0) across hosts"], "method": "Every value is calculated by DFT, and not measured, in the plane-wave PAW program VASP 6.6.1, and is in the meta-GGA r²SCAN unless it's under another method's name. The cell has 64 sites, on the lattice of r²SCAN in our DFT code, with a shifted 2×2×2 k-mesh, a cutoff of 500 eV and the PAW files As_GW, Ga_d_GW and N_GW_new. Each run began with a rough one in PBEsol. The form and spin that it starts from were the lowest at this charge in HSE06, in a search of many sites, shapes and spins in our DFT code, on an earlier build, in which this charge is stable for some Fermi levels. That leaves out states whose carrier spreads into the host's bands. Such a search misses a lower form in about 4% of cases. r²SCAN relaxed that start, and moved the light atom (N#1) by ±0.02 Å along three axes. The other force constants began as the perfect supercell's in r²SCAN, with guessed springs for new bonds. Those that a local mode needs were then calculated, by further moves along it, until at least 95% of it lay along calculated moves. That analysis is by our own code. To compare methods, r²SCAN, the screened hybrid HSE06 and the GGAs PBEsol and RPBE were each set to relax the defect in a cell of 64 sites with one k-point, and to move it there along the highest of those modes, up to three (only the highest of a degenerate set), allowing for a small change in their shape. All keep that one lattice. Each method's own would change its values. There is no dispersion term, spin–orbit coupling, temperature or zero-point expansion of the lattice.", "lab_check": "For modes of heavier atoms, r²SCAN passed a check against 45 measured lines in semiconductors, with none in an oxide. It found no mode for one. Its harmonic values of the rest were 2.0% off on average and 9% at worst, and its changes between defects in one host were 8% off, with the right sign in 269 of the 270 that were over 3%. HSE06 was about 2% off, and PBEsol and RPBE 3 to 4% too low. Over both H and heavier atoms, 45 isotope shifts were 4.6% off. Most of the measured lines were read in abstracts, reviews and tables, and no mode in a gap of the host's bands was among them.", "known_error": "No larger cell was tried in this host. In silicon, a cell of this size with this k-mesh mostly gave wavenumbers up to 3% lower than one of 216 sites, and another structure for H beside Pt or Ag. Harder PAW files at 950 eV changed 115 defects' modes by 0.5% on average and 7% at most. Moving every atom changed three defects' by at most 0.2%. A mode near a band's edge can count as local in one cell and not in another, and one can be missed if it's weakly localised, above all in a gap, or if it lies mostly on a displaced neighbour. Under 1,000 cm⁻¹ HSE06's values, which come from its forces, are now and then rough. ", "definitions": "A local mode here lies outside the perfect crystal's phonon bands (over 1% above their top, or in a gap and 2.5% clear of them), and has at least 30% of its kinetic energy on the light atoms and their neighbours. The defect's other atoms may have modes of their own, which are given apart, and only where they were calculated and lie over 2% above the bands. The point group is that of the atoms within about 3 Å of the defect, to 0.05 Å. Modes that it makes degenerate are given as one, at their mean, since the cell's shape and its k-points can split them, and can lower the point group too. Wavenumbers are harmonic unless they're called anharmonic, and are for each element's commonest isotope. Whether a mode shows in infrared absorption or Raman scattering isn't calculated. A light atom's force constants and own wavenumbers are with every other atom held, along its three principal axes, and aren't lines of a spectrum. Its quartiles are those of the wavenumbers among which its kinetic energy along that axis is shared once all atoms move. Inside the host's bands these are rough, since they rest mostly on the perfect crystal's force constants, and are no sharp lines. A small v is a vacancy.", "structure_in_r²SCAN": {"shape": "One N lies on a 4-fold site of As, with 4 Ga at 2.08 Å.", "point_group": "Td", "atoms_Å": {"N#1": "0.000 0.000 0.000", "Ga#2": "1.203 -1.203 1.203", "Ga#3": "-1.203 -1.203 -1.203", "Ga#4": "-1.203 1.203 1.204", "Ga#5": "1.203 1.203 -1.203"}, "largest_force_left_eV/Å": 0.007}, "electrons_in_r²SCAN": {"net_spin_μB": 0, "least_gap_within_one_spin_at_the_k_point_eV": 1.39, "energies_of_other_net_spins_above_it_unrelaxed_with_64_sites_and_one_k_point_eV": {"2 μB": 1.34}}, "top_of_the_host's_phonon_bands_in_r²SCAN": "285 cm⁻¹, from the force constants of a perfect cell of 216 sites. Those lack the long-range field of the longest longitudinal optical waves, which may lie higher, or in a gap. Without that field a gap among the optical bands can also close, and a mode in it then isn't listed.", "local_modes": [{"r²SCAN_wavenumber_cm⁻¹": 448, "degeneracy": 3, "split_in_this_cell_into_cm⁻¹": [449, 448, 448], "lies": "57% above the host's phonon bands", "shares_of_its_kinetic_energy": {"N#1": 0.94}, "isotopes_in_r²SCAN": [{"change": "¹⁵N in place of ¹⁴N at N#1", "wavenumber_cm⁻¹": 434, "shift_cm⁻¹": -14.3}], "by_method_with_64_sites_and_one_k_point_cm⁻¹": {"r²SCAN": 451, "HSE06": 460, "PBEsol": 440, "RPBE": 447}, "methods'_range_as_%_of_their_mean": 4.5}], "light_atoms_in_r²SCAN": [{"atom": "N#1", "neighbours_Å": {"Ga#5": 2.084, "Ga#2": 2.084, "Ga#3": 2.084, "Ga#4": 2.084}, "principal_axes": [{"axis": "-0.23 -0.69 0.68", "force_constant_eV/Å²": 9.85, "own_wavenumber_cm⁻¹": 437, "quartiles_cm⁻¹": [450, 450, 450]}, {"axis": "-0.97 0.13 -0.20", "force_constant_eV/Å²": 9.84, "own_wavenumber_cm⁻¹": 437, "quartiles_cm⁻¹": [450, 450, 450]}, {"axis": "-0.04 0.71 0.70", "force_constant_eV/Å²": 9.84, "own_wavenumber_cm⁻¹": 437, "quartiles_cm⁻¹": [450, 450, 450]}]}], "bonds_by_method_with_64_sites_and_one_k_point_Å": {"mean from N#1 to Ga#5, Ga#2, Ga#3 and Ga#4": {"r²SCAN": 2.084, "HSE06": 2.076, "PBEsol": 2.073, "RPBE": 2.082}}, "host_crystal": {"primitive_cell_Å": ["2.8340 -2.8341 0.0000", "-2.8340 0.0000 -2.8340", "2.8340 2.8341 0.0000"], "supercell_matrices": {"64 sites": [[2, 4, 2], [2, 0, 2], [2, 0, -2]]}}, "run_times": ["r²SCAN relaxation, force constants and local modes, in VASP, in the small cell, on a 2×2×2 k-mesh (64 atoms): 2,501 s on 32 vCPUs (AMD EPYC).", "r²SCAN relaxation and displacements, in VASP, in the small cell (64 atoms): 404 s on 16 vCPUs (Intel Xeon).", "HSE06 relaxation and displacements, in VASP, in the small cell (64 atoms): 946 s on 32 vCPUs (AMD EPYC).", "PBEsol relaxation and displacements, in VASP, in the small cell (64 atoms): 224 s on 16 vCPUs (AMD EPYC).", "RPBE relaxation and displacements, in VASP, in the small cell (64 atoms): 325 s on 16 vCPUs (Intel Xeon).", "r²SCAN single point at another spin, in VASP, in the small cell (64 atoms): 171 s on 32 vCPUs (AMD EPYC)."]}